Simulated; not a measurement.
{"series": "Adsorption of ammonia and the methylamines on hydroxylated monoclinic ZrO₂(-111), with 4.5 bridging OH per nm², beyond DFT", "what_changes": "the number of methyl groups", "about": "These values are gathered from the members' own records, and the series may have further members that aren't given here. A pair of members is compared in the methods that have both. The methods disagree on it if two put it in opposite orders, each by more than any stated margin, and it's otherwise too close to tell if one is within that margin. Signs are counted likewise. A percentage is null where the mean size is within the margin. Agreement between methods doesn't show that they're right.", "quantities": [{"quantity": "adsorption energy, in eV", "methods_and_checks": ["Plane-wave PAW DFT, with one adsorbate in a periodic slab's cell. A learned potential proposed the poses, r²SCAN+rVV10 relaxed the best, and the other functionals took its lowest structure, which they relaxed again on metals and left as it was elsewhere, so another form may be lower in them. Each value is for the lowest structure found in which the adsorbate stays whole, counted from the clean slab and the free adsorbate, and is negative for binding. A member that reacted in every start, or in effect in its lowest structure, is missing. Reactions weren't searched for and no barrier was calculated, so a member with no remark on a lower product may be only metastable too. Members can also differ in their cell, as each one's coverage shows, and unlike surfaces in their slab's thickness and in how fully they're ended. The methods beyond DFT are single points on r²SCAN+rVV10's structures. The RPA takes the whole slab and PBEsol's orbitals, and rSE adds renormalised single excitations. A CCSD(T)-corrected value is RPA+rSE's on the slab, or failing that r²SCAN+rVV10's, plus CCSD(T)'s difference from it on a capped cluster."], "members": [{"member": "NH3", "note": "0.8 per nm²; N bonded to the surface's Zr at 2.40 Å, hydrogen-bonded, with 1 Zr–O bond of the slab opened; in r²SCAN+rVV10 its class is unchecked against measurements; in RPA+rSE its class is unchecked against measurements", "RPA+rSE": -1.19, "RPA": -1.17, "r²SCAN+rVV10": -1.26, "rev-vdW-DF2": -1.18, "RPBE-D3": -1.2, "HSE06-D3": -1.32, "ωB97M-V": -1.26}, {"member": "MeNH2", "note": "0.8 per nm²; N bonded to the surface's Zr at 2.37 Å, hydrogen-bonded, with 1 Zr–O bond of the slab opened; in r²SCAN+rVV10 its class is unchecked against measurements; in RPA+rSE its class is unchecked against measurements", "RPA+rSE": -1.27, "RPA": -1.25, "r²SCAN+rVV10": -1.36, "rev-vdW-DF2": -1.26, "RPBE-D3": -1.29, "HSE06-D3": -1.45, "ωB97M-V": -1.34}, {"member": "HNMe2", "note": "0.8 per nm²; N bonded to the surface's Zr at 2.46 Å; in r²SCAN+rVV10 its class is unchecked against measurements; in RPA+rSE its class is unchecked against measurements", "RPA+rSE": -1.42, "RPA": -1.25, "r²SCAN+rVV10": -1.37, "rev-vdW-DF2": -1.22, "RPBE-D3": -1.24, "HSE06-D3": -1.4, "ωB97M-V": -1.44}], "agreement": {"margin": 0.05, "all methods": {"on_each_member's_sign": {"agree": 3, "disagree": 0}, "on_each_pair's_order": {"agree": 1, "disagree": 0, "too_close_to_tell": 2}}, "RPA against RPA+rSE": {"on_each_member's_sign": {"agree": 3, "disagree": 0}, "on_each_pair's_order": {"agree": 2, "disagree": 0, "too_close_to_tell": 1}, "mean_difference": 0.07, "mean_absolute_difference_as_percent_of_the_mean_size": 5.4, "mean_absolute_difference_in_changes_between_members_as_percent_of_their_mean_size": 65.2}, "r²SCAN+rVV10 against RPA+rSE": {"on_each_member's_sign": {"agree": 3, "disagree": 0}, "on_each_pair's_order": {"agree": 2, "disagree": 0, "too_close_to_tell": 1}, "mean_difference": -0.0367, "mean_absolute_difference_as_percent_of_the_mean_size": 5.4, "mean_absolute_difference_in_changes_between_members_as_percent_of_their_mean_size": 60.9}, "rev-vdW-DF2 against RPA+rSE": {"on_each_member's_sign": {"agree": 3, "disagree": 0}, "on_each_pair's_order": {"agree": 1, "disagree": 0, "too_close_to_tell": 2}, "mean_difference": 0.0733, "mean_absolute_difference_as_percent_of_the_mean_size": 5.7, "mean_absolute_difference_in_changes_between_members_as_percent_of_their_mean_size": 82.6}, "RPBE-D3 against RPA+rSE": {"on_each_member's_sign": {"agree": 3, "disagree": 0}, "on_each_pair's_order": {"agree": 1, "disagree": 0, "too_close_to_tell": 2}, "mean_difference": 0.05, "mean_absolute_difference_as_percent_of_the_mean_size": 5.4, "mean_absolute_difference_in_changes_between_members_as_percent_of_their_mean_size": 87.0}, "HSE06-D3 against RPA+rSE": {"on_each_member's_sign": {"agree": 3, "disagree": 0}, "on_each_pair's_order": {"agree": 2, "disagree": 0, "too_close_to_tell": 1}, "mean_difference": -0.0967, "mean_absolute_difference_as_percent_of_the_mean_size": 8.5, "mean_absolute_difference_in_changes_between_members_as_percent_of_their_mean_size": 87.0}, "ωB97M-V against RPA+rSE": {"on_each_member's_sign": {"agree": 3, "disagree": 0}, "on_each_pair's_order": {"agree": 3, "disagree": 0}, "mean_difference": -0.0533, "mean_absolute_difference_as_percent_of_the_mean_size": 4.1, "mean_absolute_difference_in_changes_between_members_as_percent_of_their_mean_size": 21.7}}}]}